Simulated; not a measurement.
{"material": "Fd-3m LaPt₂(111) on R-3c IrF₃(01-12)", "family": "metals on semiconductors and insulators", "design": {"substrate": "IrF3", "film": "LaPt2", "fit": 1}, "method": "One abrupt interface between two stoichiometric slabs in vacuum, at 0 K, with the film strained to the substrate. Indices are on the axes of each space group's standard setting. Each crystal was relaxed beforehand in r²SCAN+rVV10 in VASP. The learned potential PET-MAD ranked its faces and endings, and with D3 chose the arrangement, and but for magnetic metals and some other magnets set the film's thinning and inner displacements and each slab's far face, which DFT holds as they are. r²SCAN+rVV10 in our DFT code (PAW, 480 eV, dipole correction) relaxed up to 6 Å on each side of the interface, and the same atoms of each slab alone, for up to three pairs of endings. The values are those of the pair with the highest work of separation less the cost of its two cuts, which is the potential's less what the bare slabs gain in DFT. Band edges are those of the unstrained bulk crystals in HSE06, plus any spin–orbit shift from r²SCAN in VASP, lined up by the atoms' potentials in each slab's middle, and followed to the interface along any field there.", "check_against_measurements": {"summary": "The barriers were compared with published measurements on 249 pairs, whatever face was measured and with a pair's two barriers related by its measured gap, and were 0.45 eV off for electrons and 0.53 for holes (root mean square), with the largest misses on wide gaps. Their differences between two substrates under one metal beat predicting none, though for electrons only narrowly without the gaps of over 5 eV, but those between two metals on one substrate didn't: they were 0.44 eV off against 0.38, though 70% of those measured at 0.2 eV or more had the right sign. The works were compared with those of 62 pairs, mostly from liquid drops on ceramics or glass and then raised by 28% (the median by which the solid metals' calculated surface energies exceed their liquids' measured surface tensions), and were 0.76 J/m² too high on average, most of all on nitrides, SiC and diamond, and their differences were worse than predicting none (1.04 against 0.54 J/m²). The dipole is unchecked. Where two metals' barriers were calculated to differ by 0.65 eV or more, the measured difference was typically a third of that, so a ranking of metals is the calculation's, and may not hold in real contacts. The 25 electron barriers that were calculated at 0.6 eV or less, with 1.5 eV or more for holes, were 0.5 eV too low on average. About a fifth of the library was added after this comparison: most of its magnets, ordered alloys and semimetals, every crystal of over 24 atoms, and those with Pr, Nd or a noble gas. Eleven electron barriers with those metals, seven of them Cr's, were then 0.77 eV off, or 0.43 without Cr on BN, which was 2.2 eV too low. Three more were stopped unfinished.", "properties": {"electron barrier": {"bar": "missed, with an error in a change of substrate of 0.63 eV, against a bar of 0.40 and 1.31 for predicting no change", "least_change_taken_as_resolved": "0.65 eV"}, "hole barrier": {"bar": "missed, with an error in a change of substrate of 0.80 eV, against a bar of 0.40 and 1.71 for predicting no change", "least_change_taken_as_resolved": "0.8 eV"}}, "failed": {"a barrier's change between two metals on one substrate": "an error of 0.44 eV, against a bar of 0.40 and 0.38 for predicting no change", "work of separation": "an error in a change of 1.04 J/m², against a bar of 0.45 and 0.54 for predicting no change"}}, "known_limit": "Against measurements of liquid metals on crystals with a gap, this method's works of separation did worse than predicting no change. They are those of ideal, clean faces, and can be many times the measured ones, above all on diamond, SiC and nitrides. Our DFT code often warns that a k-mesh, which is shifted off Γ, lacks the crystal's symmetry. For 107 bulk crystals with that warning, the HSE06 gaps were within 0.1 eV of VASP's. Its effect on the slabs is untested.", "warnings": ["Nothing tests how far the two crystals would react in time, or whether this interface could be grown. Other faces, endings or oxygen contents can give very different values."], "caution": "Some of these results are doubtful; see the notes after them.", "substrate": {"formula": "IrF3", "space_group": "R-3c", "lattice_lengths_A": [4.888, 4.888, 13.604], "face": "(01-12)", "cells_in_the_ending": 1, "outer_planes_before_relaxing": "F, F₂ at 1.2 Å, Ir₂ at 1.8 Å, F₂ at 2.4 Å (the cut goes through a plane of F₂, and leaves it partly filled, with F)", "on_the_relaxed_bare_face": "each element's outermost atom lies at a depth of 0.0 Å for F and 1.7 Å for Ir", "hse06_gap_eV": 3.23, "r2scan_rvv10_gap_without_spin_orbit_coupling_eV": 1.74, "spin_orbit_coupling_included": true, "bare_ionisation_energy_eV": 8.38, "bare_electron_affinity_eV": 5.15}, "film": {"formula": "LaPt2", "space_group": "Fd-3m", "lattice_lengths_A": [7.801, 7.801, 7.801], "face": "(111)", "cells_in_the_ending": 1, "outer_planes_before_relaxing": "La, Pt₃ at 1.7 Å", "on_the_relaxed_bare_face": "each element's outermost atom lies at a depth of 0.0 Å for La and 1.5 Å for Pt", "note": "The lattice lengths are the unstrained crystal's, and the bare levels the strained film's.", "bare_work_function_eV": 2.36}, "fit": "2 cells of LaPt₂(111) on 2 of IrF₃(01-12), with [10-1] along [01-1-1], in 52.2 Å² and 132 atoms; the film is strained by +2.3% and −3.2% in the plane and +0.6% along its normal", "values": {"electron_barrier_eV": 2.37, "hole_barrier_eV": 0.86, "work_of_separation_J_per_m2": 3.15, "shortest_distance_across_A": 2.5, "interface_dipole_eV": -5.16}, "standard_errors": {"work_of_separation_J_per_m2": 0.02, "electron_barrier_eV": 0.16, "hole_barrier_eV": 0.16, "interface_dipole_eV": 0.57, "shortest_distance_across_A": 0.05}, "definitions": {"electron_barrier_eV": "The substrate's conduction edge less the Fermi level.", "hole_barrier_eV": "The Fermi level less the substrate's valence edge.", "work_of_separation_J_per_m2": "The energy to part the interface into two relaxed slabs, with the film still strained.", "shortest_distance_across_A": "The shortest distance between an atom of the substrate and one of the film.", "interface_dipole_eV": "How far joining raises the film's levels against the substrate's, from where a common vacuum level puts them.", "standard_errors": "Rough allowances for tied endings, a field in a slab, charge in r²SCAN's bands or a semimetal's gap on the k-mesh. They aren't statistical, and leave out the method's own error."}, "search": ["the learned potential PET-MAD, with D3's dispersion, relaxed 48 placings of 3 pairs of endings, and has a work of separation of 3.35 J/m² for this one", "IrF₃ ends, before relaxing and in one cell of its face, in F, F₂ at 1.2 Å, Ir₂ at 1.8 Å, F₂ at 2.4 Å (the cut goes through a plane of F₂, and leaves it partly filled, with F)", "LaPt₂ ends, before relaxing and in one cell of its face, in La, Pt₃ at 1.7 Å"], "other_endings": ["in the same DFT with LaPt₂ ending in Pt, La at 0.6 Å, Pt₃ at 2.3 Å, which ranks 0.05 J/m² behind: electron barrier 2.08 eV, hole barrier 1.15 eV, dipole −4.03 eV and work of separation 3.10 J/m², with a bare work function of 3.19 eV for LaPt₂ and La–F nearest across (its joined cell's furthest atom, of Pt, moved 1.37 Å; less sure, for a field in a slab, states deep in a bare slab's gap, a rearranged joined cell and a rearranged bare slab)", "in the same DFT with LaPt₂ ending in La, Pt at 0.6 Å, La at 1.1 Å, Pt₃ at 2.8 Å, which ranks 0.32 J/m² behind: electron barrier 1.76 eV, hole barrier 1.47 eV, dipole −3.53 eV and work of separation 2.96 J/m², with a bare work function of 3.38 eV for LaPt₂ and La–F nearest across (its joined cell's furthest atom, of F, moved 0.64 Å; less sure, for states deep in a bare slab's gap)", "another pair of endings ties with the first, in this ranking or in the potential's alone, so its values could have come first"], "bonding": "shortest distance across 2.50 Å (La–F, the film's atom first); contacts within 1.17 times their covalent radii and 0.7 Å of both atoms' shortest: La–F 13.4 per nm² at 2.50–3.07 Å, La–Ir 3.8 per nm² at 2.66–2.68 Å", "structure": {"cell_A": [[0.0, 5.341, 0.0], [-9.776, 0.0, 0.0], [0.0, 0.0, 50.4]], "symbols": "F F F Ir Ir F F F F F F Ir Ir F F F F F F Ir Ir F F F F F F Ir Ir F F F F F F Ir Ir F F F F F F Ir Ir F F F F F F Ir Ir F F F F F F Ir Ir F F F F F F Ir Ir F F F F F F Ir Ir F F F F F F Ir Ir F F F F F F Ir Ir F F F Pt La Pt Pt Pt La Pt La Pt Pt Pt La Pt La Pt Pt Pt La Pt La Pt Pt Pt La Pt La Pt Pt Pt La Pt La Pt Pt Pt La", "substrate_atoms": 96, "positions_from_the_learned_potential_A": [[-0.93, 2.57, 7.34], [-3.36, 3.2, 8.35], [-4.18, 0.54, 8.33], [-4.98, 2.25, 9.03], [-2.55, 4.91, 9.02], [-1.74, 1.31, 9.65], [-0.87, 3.98, 9.66], [-3.32, 4.66, 10.84], [-4.06, 1.97, 10.84], [-0.79, 0.01, 12.0], [-1.65, 2.68, 12.0], [-2.44, 4.41, 12.64], [-4.89, 1.74, 12.64], [-4.1, 3.47, 13.29], [-3.23, 0.8, 13.29], [-0.87, 1.52, 14.45], [-1.58, 4.19, 14.45], [-3.23, 2.24, 15.61], [-4.1, 4.91, 15.61], [-4.89, 1.3, 16.24], [-2.44, 3.97, 16.24], [-1.65, 0.36, 16.88], [-0.79, 3.03, 16.88], [-3.31, 3.75, 18.04], [-4.02, 1.08, 18.04], [-0.79, 4.48, 19.2], [-1.65, 1.81, 19.2], [-2.44, 3.54, 19.84], [-4.89, 0.87, 19.84], [-4.1, 2.6, 20.48], [-3.23, 5.27, 20.48], [-0.87, 0.65, 21.64], [-1.58, 3.32, 21.64], [-3.23, 1.37, 22.8], [-4.1, 4.04, 22.8], [-4.87, 0.42, 23.43], [-2.44, 3.09, 23.46], [-1.61, 4.81, 24.1], [-0.78, 2.15, 24.09], [-3.28, 2.81, 25.3], [-4.01, 0.17, 25.15], [-0.91, 3.61, 26.46], [-1.7, 0.9, 26.49], [-2.49, 2.62, 27.16], [-5.0, 5.29, 27.29], [-3.99, 1.55, 28.09], [-3.37, 4.28, 27.99], [-1.74, 2.58, 29.07], [-5.81, 2.57, 7.34], [-8.25, 3.2, 8.35], [-9.07, 0.54, 8.33], [-0.09, 2.25, 9.03], [-7.44, 4.91, 9.02], [-6.63, 1.31, 9.65], [-5.76, 3.98, 9.66], [-8.2, 4.66, 10.84], [-8.95, 1.97, 10.84], [-5.68, 0.01, 12.0], [-6.54, 2.68, 12.0], [-7.33, 4.41, 12.64], [-0.0, 1.74, 12.64], [-8.99, 3.47, 13.29], [-8.12, 0.8, 13.29], [-5.75, 1.52, 14.45], [-6.47, 4.19, 14.45], [-8.12, 2.24, 15.61], [-8.99, 4.91, 15.61], [-9.78, 1.3, 16.24], [-7.33, 3.97, 16.24], [-6.54, 0.36, 16.88], [-5.68, 3.03, 16.88], [-8.2, 3.75, 18.04], [-8.91, 1.08, 18.04], [-5.68, 4.48, 19.2], [-6.54, 1.81, 19.2], [-7.33, 3.54, 19.84], [-9.78, 0.87, 19.84], [-8.99, 2.6, 20.48], [-8.12, 5.27, 20.48], [-5.75, 0.65, 21.64], [-6.47, 3.32, 21.64], [-8.12, 1.37, 22.8], [-8.99, 4.04, 22.8], [-9.76, 0.42, 23.43], [-7.33, 3.1, 23.45], [-6.5, 4.82, 24.09], [-5.67, 2.15, 24.08], [-8.18, 2.8, 25.3], [-8.91, 0.17, 25.16], [-5.79, 3.63, 26.42], [-6.56, 0.93, 26.45], [-7.35, 2.65, 27.14], [-0.1, 5.27, 27.29], [-8.86, 1.57, 28.06], [-8.22, 4.29, 27.98], [-6.53, 2.66, 29.0], [-4.98, 5.09, 43.06], [-1.66, 5.09, 42.78], [-4.11, 3.75, 40.84], [-4.13, 1.08, 40.84], [-1.68, 2.4, 40.86], [-1.67, 5.08, 39.24], [-3.26, 2.41, 38.62], [-4.87, 5.08, 38.06], [-2.41, 1.07, 36.38], [-2.42, 3.74, 36.38], [-4.86, 2.4, 36.38], [-4.76, 5.09, 34.67], [-1.6, 5.06, 34.15], [-3.09, 2.47, 32.98], [-0.56, 3.76, 31.95], [-0.59, 1.11, 32.02], [-3.18, 5.14, 31.87], [-1.73, 0.14, 29.41], [-0.09, 2.42, 43.06], [-6.55, 2.42, 42.78], [-9.0, 1.08, 40.84], [-9.01, 3.75, 40.84], [-6.57, 5.07, 40.86], [-6.56, 2.41, 39.24], [-8.15, 5.08, 38.62], [-9.76, 2.41, 38.06], [-7.3, 3.74, 36.38], [-7.3, 1.07, 36.38], [-9.74, 5.07, 36.38], [-9.74, 2.41, 34.69], [-6.45, 2.42, 34.18], [-8.0, 5.07, 33.29], [-5.56, 1.09, 31.99], [-5.58, 3.79, 31.96], [-8.02, 2.39, 31.94], [-6.64, 0.28, 29.4]], "relaxed_positions_A": [[-0.93, 2.57, 7.34], [-3.36, 3.2, 8.35], [-4.18, 0.54, 8.33], [-4.98, 2.25, 9.03], [-2.55, 4.91, 9.02], [-1.74, 1.31, 9.65], [-0.87, 3.98, 9.66], [-3.32, 4.66, 10.84], [-4.06, 1.97, 10.84], [-0.79, 0.01, 12.0], [-1.65, 2.68, 12.0], [-2.44, 4.41, 12.64], [-4.89, 1.74, 12.64], [-4.1, 3.47, 13.29], [-3.23, 0.8, 13.29], [-0.87, 1.52, 14.45], [-1.58, 4.19, 14.45], [-3.23, 2.24, 15.61], [-4.1, 4.91, 15.61], [-4.89, 1.3, 16.24], [-2.44, 3.97, 16.24], [-1.65, 0.36, 16.88], [-0.79, 3.03, 16.88], [-3.31, 3.75, 18.04], [-4.02, 1.08, 18.04], [-0.79, 4.48, 19.2], [-1.65, 1.81, 19.2], [-2.44, 3.54, 19.84], [-4.89, 0.87, 19.84], [-4.1, 2.6, 20.48], [-3.23, 5.27, 20.48], [-0.87, 0.65, 21.64], [-1.58, 3.32, 21.64], [-3.23, 1.37, 22.8], [-4.1, 4.04, 22.8], [-4.87, 0.43, 23.43], [-2.44, 3.1, 23.45], [-1.62, 4.82, 24.09], [-0.79, 2.15, 24.1], [-3.32, 2.83, 25.27], [-4.02, 0.19, 25.18], [-0.94, 3.62, 26.46], [-1.72, 0.95, 26.44], [-2.54, 2.64, 27.1], [-5.09, 5.31, 27.28], [-4.08, 1.61, 27.97], [-3.43, 4.3, 27.92], [-1.82, 2.56, 29.01], [-5.81, 2.57, 7.34], [-8.25, 3.2, 8.35], [-9.07, 0.54, 8.33], [-0.09, 2.25, 9.03], [-7.44, 4.91, 9.02], [-6.63, 1.31, 9.65], [-5.76, 3.98, 9.66], [-8.2, 4.66, 10.84], [-8.95, 1.97, 10.84], [-5.68, 0.01, 12.0], [-6.54, 2.68, 12.0], [-7.33, 4.41, 12.64], [-0.0, 1.74, 12.64], [-8.99, 3.47, 13.29], [-8.12, 0.8, 13.29], [-5.75, 1.52, 14.45], [-6.47, 4.19, 14.45], [-8.12, 2.24, 15.61], [-8.99, 4.91, 15.61], [-9.78, 1.3, 16.24], [-7.33, 3.97, 16.24], [-6.54, 0.36, 16.88], [-5.68, 3.03, 16.88], [-8.2, 3.75, 18.04], [-8.91, 1.08, 18.04], [-5.68, 4.48, 19.2], [-6.54, 1.81, 19.2], [-7.33, 3.54, 19.84], [-9.78, 0.87, 19.84], [-8.99, 2.6, 20.48], [-8.12, 5.27, 20.48], [-5.75, 0.65, 21.64], [-6.47, 3.32, 21.64], [-8.12, 1.37, 22.8], [-8.99, 4.04, 22.8], [-9.76, 0.43, 23.43], [-7.33, 3.1, 23.45], [-6.51, 4.82, 24.09], [-5.68, 2.15, 24.09], [-8.21, 2.85, 25.26], [-8.89, 0.2, 25.17], [-5.83, 3.64, 26.45], [-6.6, 0.95, 26.41], [-7.42, 2.64, 27.09], [-0.17, 5.3, 27.27], [-8.95, 1.6, 27.96], [-8.28, 4.3, 27.91], [-6.65, 2.52, 28.97], [-4.92, 5.14, 43.05], [-1.6, 5.13, 42.76], [-4.05, 3.79, 40.83], [-4.07, 1.12, 40.83], [-1.62, 2.44, 40.84], [-1.61, 5.12, 39.23], [-3.2, 2.45, 38.6], [-4.81, 5.12, 38.04], [-2.35, 1.11, 36.37], [-2.35, 3.78, 36.37], [-4.8, 2.44, 36.36], [-4.75, 5.12, 34.7], [-1.52, 5.12, 34.14], [-3.05, 2.47, 33.1], [-0.56, 3.78, 31.95], [-0.55, 1.14, 31.98], [-3.13, 5.14, 31.92], [-1.77, 0.1, 29.39], [-0.03, 2.46, 43.05], [-6.49, 2.46, 42.76], [-8.94, 1.12, 40.83], [-8.95, 3.79, 40.83], [-6.5, 5.11, 40.84], [-6.5, 2.45, 39.23], [-8.09, 5.12, 38.6], [-9.69, 2.45, 38.04], [-7.23, 3.78, 36.37], [-7.24, 1.11, 36.37], [-9.68, 5.11, 36.36], [-9.67, 2.45, 34.71], [-6.41, 2.46, 34.15], [-7.97, 5.11, 33.25], [-5.49, 1.13, 31.97], [-5.53, 3.81, 31.96], [-7.97, 2.45, 31.92], [-6.65, 0.07, 29.45]], "largest_force_eV_per_A": 0.049}, "notes_on_the_results": {"warnings": ["The slab of IrF₃ carries a field, by which its levels are put 0.34 eV higher at the interface than in its middle. The values are less sure for that.", "Alone, the slab of IrF₃ has states deep in its gap, as a face that isn't fully reconstructed does. Its bare levels, the dipole and the work may therefore be far from a real surface's, and so may the line-up where the crystals hardly bond.", "The joined cell has rearranged, moving an atom of La in LaPt₂ by 3.4 Å, and another search could end elsewhere.", "The crystals have begun to react or mix, and the values include that. These atoms have lost at least half of their shortest bonds to their own crystal, and are bonded to the other: 1 La of LaPt₂ (from Pt to F)."]}, "run_times": ["structure search with the learned potential PET-MAD and D3 (132 atoms): 488 s on 16 vCPUs (AMD EPYC).", "r²SCAN+rVV10 potentials and edges of a bulk crystal in our DFT code (8 atoms): 5 s on 16 vCPUs (AMD EPYC).", "HSE06 band edges of a bulk crystal in our DFT code (8 atoms): 9 s on 16 vCPUs (AMD EPYC).", "r²SCAN+rVV10 relaxation of a slab in our DFT code, 5 runs (36 to 132 atoms): 83 to 2,536 s each on 16 vCPUs (Intel Xeon).", "r²SCAN+rVV10 single point of a slab in our DFT code, 5 runs (36 to 132 atoms): 84 to 772 s each on 16 vCPUs (AMD EPYC, Intel Xeon).", "r²SCAN+rVV10 relaxation of a slab in our DFT code, 2 runs (36 atoms): 268 to 436 s each on 16 vCPUs (Intel Xeon).", "r²SCAN+rVV10 single point of a slab in our DFT code, 2 runs (36 atoms): 304 to 354 s each on 16 vCPUs (Intel Xeon)."]}